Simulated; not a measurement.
{"series": "Adsorption of compounds of As on hydroxylated α-Al₂O₃(0001), with 15.3 bridging OH per nm²", "what_changes": "the ligands", "about": "These values are gathered from the members' own records, and the series may have further members that aren't given here. A pair of members is compared in the methods that have both. The methods disagree on it if two put it in opposite orders, each by more than any stated margin, and it's otherwise too close to tell if one is within that margin. Signs are counted likewise. A percentage is null where the mean size is within the margin. Agreement between methods doesn't show that they're right.", "quantities": [{"quantity": "adsorption energy, in eV", "methods_and_checks": ["Plane-wave PAW DFT, with one adsorbate in a periodic slab's cell. A learned potential proposed the poses, r²SCAN+rVV10 relaxed the best, and the other functionals took its lowest structure, which they relaxed again on metals and left as it was elsewhere, so another form may be lower in them. Each value is for the lowest structure found in which the adsorbate stays whole, counted from the clean slab and the free adsorbate, and is negative for binding. A member that reacted in every start, or in effect in its lowest structure, is missing. Reactions weren't searched for and no barrier was calculated, so a member with no remark on a lower product may be only metastable too. Members can also differ in their cell, as each one's coverage shows, and unlike surfaces in their slab's thickness and in how fully they're ended."], "members": [{"member": "AsH3", "note": "0.7 per nm²; no bond to the surface; its class is unchecked against measurements", "r²SCAN+rVV10": -0.31, "rev-vdW-DF2": -0.28, "RPBE-D3": -0.34, "HSE06-D3": -0.4, "ωB97M-V": -0.34}, {"member": "AsCl3", "note": "0.7 per nm²; hydrogen-bonded; its class is unchecked against measurements", "r²SCAN+rVV10": -0.8, "rev-vdW-DF2": -0.79, "RPBE-D3": -0.83, "HSE06-D3": -0.95, "ωB97M-V": -0.8}, {"member": "AsMe3", "note": "0.7 per nm²; no bond to the surface; its class is unchecked against measurements", "r²SCAN+rVV10": -0.51, "rev-vdW-DF2": -0.46, "RPBE-D3": -0.54, "HSE06-D3": -0.63, "ωB97M-V": -0.54}, {"member": "AsH2(tBu)", "note": "0.7 per nm²; no bond to the surface; its class is unchecked against measurements", "r²SCAN+rVV10": -0.51, "rev-vdW-DF2": -0.45, "RPBE-D3": -0.53, "HSE06-D3": -0.62, "ωB97M-V": -0.55}, {"member": "AsEt3", "note": "0.7 per nm²; no bond to the surface; its class is unchecked against measurements", "r²SCAN+rVV10": -0.72, "rev-vdW-DF2": -0.64, "RPBE-D3": -0.75, "HSE06-D3": -0.86, "ωB97M-V": -0.77}, {"member": "As(OEt)3", "note": "0.7 per nm²; hydrogen-bonded; its class is unchecked against measurements", "r²SCAN+rVV10": -1.11, "rev-vdW-DF2": -0.99, "RPBE-D3": -1.13, "HSE06-D3": -1.21, "ωB97M-V": -1.17}, {"member": "As(NMe2)3", "note": "0.7 per nm²; hydrogen-bonded; its class is unchecked against measurements", "r²SCAN+rVV10": -0.85, "rev-vdW-DF2": -0.72, "RPBE-D3": -0.87, "HSE06-D3": -0.91, "ωB97M-V": -0.91}], "agreement": {"margin": 0.05, "all methods": {"on_each_member's_sign": {"agree": 7, "disagree": 0}, "on_each_pair's_order": {"agree": 17, "disagree": 1, "too_close_to_tell": 3}}, "rev-vdW-DF2 against r²SCAN+rVV10": {"on_each_member's_sign": {"agree": 7, "disagree": 0}, "on_each_pair's_order": {"agree": 19, "disagree": 0, "too_close_to_tell": 2}, "mean_difference": 0.0686, "mean_absolute_difference_as_percent_of_the_mean_size": 10.0, "mean_absolute_difference_in_changes_between_members_as_percent_of_their_mean_size": 16.9}, "RPBE-D3 against r²SCAN+rVV10": {"on_each_member's_sign": {"agree": 7, "disagree": 0}, "on_each_pair's_order": {"agree": 19, "disagree": 0, "too_close_to_tell": 2}, "mean_difference": -0.0257, "mean_absolute_difference_as_percent_of_the_mean_size": 3.7, "mean_absolute_difference_in_changes_between_members_as_percent_of_their_mean_size": 1.8}, "HSE06-D3 against r²SCAN+rVV10": {"on_each_member's_sign": {"agree": 7, "disagree": 0}, "on_each_pair's_order": {"agree": 18, "disagree": 0, "too_close_to_tell": 3}, "mean_difference": -0.11, "mean_absolute_difference_as_percent_of_the_mean_size": 16.0, "mean_absolute_difference_in_changes_between_members_as_percent_of_their_mean_size": 11.6}, "ωB97M-V against r²SCAN+rVV10": {"on_each_member's_sign": {"agree": 7, "disagree": 0}, "on_each_pair's_order": {"agree": 18, "disagree": 0, "too_close_to_tell": 3}, "mean_difference": -0.0386, "mean_absolute_difference_as_percent_of_the_mean_size": 5.6, "mean_absolute_difference_in_changes_between_members_as_percent_of_their_mean_size": 7.7}}}]}